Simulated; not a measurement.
{"formula": "Cs2AsH", "space_group": "Cmcm", "property": "effective masses", "method": {"name": "r²SCAN+rVV10 without spin–orbit coupling or phonons, as the bare bands' conductivity masses, averaged over each edge's carriers at 300 K", "program": "The DFT code and BoltzTraP2 26.3.1", "known_error": "In our tests against HSE06 with spin–orbit coupling, r²SCAN's mean masses were 8% off for the electrons of 12 semiconductors and 13% off for the holes of nine, which were mostly too light."}, "notes": ["A carrier's mass is the harmonic mean over directions.", "The distance to the next band is the least at one k-point, among the states within 0.1 eV of the edge.", "Coordinates of k are in the reciprocal axes of the conventional cell."], "caution": "The crystal's structure or ground state is in some doubt; see the notes after the results.", "values": {"electron_mass_mₑ": 0.34, "electron_masses_by_direction_mₑ": {"along c": 0.29, "along a": 0.29, "along b": 0.48}, "electron_density_of_states_mass_mₑ": 0.34, "effective_density_of_conduction_states_at_300_K_per_cm3": 4.9e+18, "conduction_bottom_at": "Γ", "distance_to_the_next_conduction_band_eV": 0.47, "hole_mass_mₑ": 2.3, "hole_masses_by_direction_mₑ": {"along b": 1.7, "along c": 2.8, "along a": 2.9}, "hole_density_of_states_mass_mₑ": 4.7, "effective_density_of_valence_states_at_300_K_per_cm3": 2.6e+20, "valence_top_at": "zone-boundary point k = (1, 0, 0)", "distance_to_the_next_valence_band_eV": 0.0}, "structure": {"cell": {"a": 8.806, "b": 8.258, "c": 8.81}, "sites": [["Cs", "8e", 0.2476, 0, 0], ["As", "4c", 0, 0.2525, 0.25], ["H", "4c", 0, 0.4393, 0.25]], "relaxed_in": "r²SCAN+rVV10", "starting_structure": "a guess, made by putting other elements into another crystal's structure, and relaxing or resizing it with learned potentials"}, "ground_state": {"method": "r²SCAN+rVV10", "program": "dft", "energy_above_hull_meV_per_atom": 0, "magnetic_order": "none"}, "notes_on_the_results": {"notes": ["Two bands meet at the valence top, to within 5 meV.", "The remaining notes are on the crystal's structure and ground state.", "At its size, the gap in r²SCAN+rVV10 is typically 20 to 40% too narrow, by our tests, and can be under half the real one."]}, "run_times": {"this_property": ["r²SCAN+rVV10 single point with band energies (8 atoms, 32 k-points, bands at 36 k-points): 7 s on 4 vCPUs (AMD EPYC).", "r²SCAN+rVV10 single point with band energies, 5 runs (8 atoms, 32 k-points): from 8 s (bands at 256 k-points) to 21 s (bands at 74 k-points) on 16 vCPUs (Intel Xeon), summing to 69 s.", "BoltzTraP2, band interpolation and Boltzmann transport (8 atoms, 5 bands, 544 irreducible k-points): 11 s on 4 vCPUs (AMD EPYC).", "Together these used 20 vCPU-minutes."]}}